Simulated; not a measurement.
{"formula": "PbIrCl6", "space_group": "P-1", "property": "magnetic ground state among collinear orders", "method": {"name": "r²SCAN+rVV10", "program": "The DFT code, and the DFT code for spin–orbit coupling, in r²SCAN's locally collinear form", "known_error": "On insulators without a U in our tests, it told rightly whether a magnet has a net moment or is an antiferromagnet in 124 of 135, missed measured ordered moments by 0.4 μB on average, and gave an order to 9 of 22 that really have none. Its competing phases and elements may have used any of our builds. Put on one zero, their energies agreed within 0.13 meV per atom in nine of ten, but about one magnetic run in fifty ended in another state."}, "notes": ["The moments are spins alone, and a site's is that within a sphere whose radius is about 0.4 of its atom's shortest bond. That holds only a third to three quarters of a 4d or 5d ion's spin.", "A label such as Ir1 counts that element's sites, in the structure's order.", "The values with spin–orbit coupling rest on a further run, with no atom moved and the spins started along c. All the others leave it out.", "The ground state's two gaps alone don't show whether spin–orbit coupling has inverted the bands.", "Without a U, the gap in r²SCAN+rVV10 of a compound with moments on an open d shell can be several times too narrow.", "The magnetic orders were compared without spin–orbit coupling, which is strong on Ir, and can change which is lowest."], "caution": "Some of these results are doubtful; see the notes after them.", "values": {"magnetic_order": "antiferromagnetic", "kind_of_order_is_decided_in_this_method": false, "net_moment_μB_per_formula_unit": 0.0, "site_moments_μB": {"Ir1": [0.48, -0.48], "Ir2": [0.48, -0.48], "Cl4": [0.06, -0.06], "Cl5": [0.09, -0.09], "Cl1": [0.05, -0.05], "Cl2": [0.04, -0.04]}, "with_spin_orbit": {"sizes_of_spin_moments_μB": {"Ir": {"from": 0.12, "to": 0.17}}}, "without_it_on_the_same_k_points": {"sizes_of_spin_moments_μB": {"Ir": 0.49}}, "list_of_orders_from_another_structure_or_filling": [{"order": "parallel spins", "energy_meV_per_magnetic_atom": 0}, {"order": "spins opposed in all of the Ir–Ir pairs at 6.27 Å, all at 6.59 Å and none at 6.77 Å", "energy_meV_per_magnetic_atom": 2.6}, {"order": "the ground state's order (spins opposed in half of the Ir–Ir pairs at 6.27 Å, half at 6.59 Å and none at 6.77 Å)", "energy_meV_per_magnetic_atom": 4.1}, {"order": "spins opposed in all of the Ir–Ir pairs at 6.27 Å, none at 6.59 Å and all at 6.77 Å", "energy_meV_per_magnetic_atom": 5.2}]}, "structure": {"cell": {"a": 6.235, "b": 6.3, "c": 10.225, "alpha": 88.15, "beta": 87.53, "gamma": 82.96}, "sites": [["Pb", "2i", 0.0687, 0.4821, 0.7585], ["Ir", "1a", 0, 0, 0], ["Ir", "1h", 0.5, 0.5, 0.5], ["Cl", "2i", 0.0991, 0.0516, 0.2115], ["Cl", "2i", 0.1641, 0.6991, 0.4885], ["Cl", "2i", 0.2059, 0.6625, 0.007], ["Cl", "2i", 0.3002, 0.1462, 0.9152], ["Cl", "2i", 0.3405, 0.2028, 0.5696], ["Cl", "2i", 0.4958, 0.402, 0.2802]], "relaxed_in": "r²SCAN+rVV10", "starting_structure": "a guess, made by putting other elements into another crystal's structure, and relaxing or resizing it with learned potentials"}, "ground_state": {"method": "r²SCAN+rVV10", "program": "The DFT code, and the DFT code for spin–orbit coupling, in r²SCAN's locally collinear form", "energy_above_hull_meV_per_atom": 0}, "notes_on_the_results": {"notes": ["By their coarse meshes of k-points, the list's energies can be several meV off.", "The runs in the list of orders had another structure, spin state or filling of the orbitals than the ground state, so their energies don't measure the coupling of its spins.", "The crystal's relaxation began in space group C2/c with 16 atoms in the primitive cell, and didn't keep that symmetry.", "The magnetic order is undecided, since the lowest states are too close to rank with confidence. One of them has a net moment of 1.0 μB per formula unit, and the values are for another. Spins are opposed in all of the Ir1–Ir1 pairs at 6.24 Å and in all of the Ir2–Ir2 pairs at 6.24 Å. The spins form alternating (101) layers, 5.4 Å apart. With its spins parallel, the net moment is 1.00 μB per formula unit, which counts the spin outside the spheres too.", "This is the lowest state found from 23 collinear starts. The list's distances and energies, per Ir, are from rougher runs with fewer k-points, on one structure from earlier in the search, far from the final one. With the two compared states relaxed and with the full k-points, this state lies 0.5 meV per Ir below parallel spins. The list leaves out further states, from +6.1 up.", "Parallel spins gain 17.2 meV per Ir by a distortion that changes the crystal's symmetry, to which an opposed order led, and the comparison allows for that.", "The two runs' gaps are 0.26 eV with the coupling and 0.14 eV without it. The gap with the coupling is given as it stands, so its difference from the ground state's own gap includes the change of PAW data. With the coupling, single spins ended up to 45° from their starting order and axis, so its changes include that.", "With spin–orbit coupling, Ir's spin density can point many ways within each atom, and r²SCAN has no unique form for that. The run with it takes the locally collinear form, which follows the spin's direction at each point. The gap and Ir's spin can depend strongly on that choice, and on the code. The projected form, which is the DFT code's default and takes only the spin along one axis, tends to give narrower gaps, and the multicollinear form wider ones. None is known to be the most accurate.", "The integral of the spin density's size, whatever its direction, is 0.95 μB per formula unit with the coupling and 1.02 without it."]}}